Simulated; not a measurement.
{"material": "amorphous Al₆₀Si₄₀ oxynitride with 35% N", "family": "silicate, aluminate and oxynitride glasses", "design": {"Al": 60, "Mg": 0, "Sr": 0, "La": 0, "Y": 0, "Sc": 0, "Ta": 0, "Ti": 0, "nitrogen": 35}, "nominal_atomic_percent": {"Al": 24.52, "Si": 16.35, "O": 38.44, "N": 20.7}, "method": "One small cell of this glass, which a learned potential quenched from the melt. r²SCAN in the DFT code relaxed the atoms without spin, in a cell whose volume the potential had set, and HSE06 was run on the result. A gap lies between a cell's highest filled and lowest empty levels at Γ, so tail and defect states count. The formation energy is from the elements' crystals and O₂ and N₂ molecules, with no correction. The quench is many orders of magnitude faster than any real melt's, and the glass has no hydrogen or pores, so a deposited film may be denser or lighter. This composition may crystallise, unmix or lose nitrogen when it is really melted.", "check_against_measurements": "None of these values has been checked against measurements.", "atoms_in_the_cell": {"Al": 19, "N": 17, "O": 31, "Si": 14}, "shows_crystalline_order": false, "formation_energy_ev_per_atom": -2.306, "r2scan_gap_ev": 3.391, "hse06_gap_ev": 4.272, "relaxation": {"converged": true, "steps": 6, "energy_change_ev": -0.132, "largest_force_left_ev_per_angstrom": 0.031}, "structure_from_the_learned_potential": {"cubic_cell_side_angstrom": 9.858, "positions_angstrom": {"Al": [[4.511, 7.542, 3.392], [5.38, 3.442, 5.754], [2.443, 5.361, 9.293], [2.573, 8.779, 5.391], [7.387, 4.655, 3.375], [9.056, 2.699, 2.003], [4.055, 1.308, 3.204], [5.633, 5.69, 8.08], [9.808, 5.917, 4.844], [2.473, 2.486, 1.233], [3.196, 7.781, 8.331], [1.834, 3.633, 3.537], [0.312, 7.539, 7.426], [9.254, 2.92, 5.073], [2.212, 6.406, 2.934], [8.069, 5.409, 0.474], [7.409, 8.999, 8.481], [0.756, 7.261, 0.452], [7.178, 0.88, 4.161]], "N": [[2.881, 0.656, 1.96], [0.861, 8.583, 6.017], [5.525, 3.997, 7.527], [9.448, 7.439, 3.91], [6.25, 9.13, 7.084], [4.142, 6.316, 9.159], [1.513, 1.553, 9.743], [1.153, 8.851, 1.172], [3.68, 8.034, 6.591], [5.176, 7.829, 1.696], [1.536, 6.977, 8.67], [2.682, 8.116, 3.546], [3.484, 3.131, 2.803], [3.434, 3.286, 9.481], [5.853, 3.987, 4.038], [6.641, 9.709, 0.18], [1.352, 4.155, 8.315]], "O": [[8.723, 4.911, 8.851], [8.386, 2.154, 3.652], [1.406, 5.273, 4.015], [7.173, 6.324, 2.937], [0.678, 0.049, 3.684], [7.638, 8.863, 2.488], [8.862, 8.133, 8.417], [3.179, 0.743, 4.837], [2.135, 1.739, 7.179], [6.58, 6.174, 9.679], [3.868, 5.844, 3.446], [8.313, 9.767, 5.048], [5.466, 8.244, 4.623], [5.103, 5.008, 1.509], [6.278, 1.7, 5.607], [0.917, 3.084, 2.147], [8.798, 4.535, 4.437], [9.143, 3.273, 6.745], [5.759, 0.609, 2.893], [9.796, 5.876, 6.621], [6.044, 6.587, 6.691], [3.635, 3.208, 5.528], [3.255, 9.262, 9.24], [7.502, 1.197, 8.096], [1.201, 2.627, 4.87], [8.13, 4.204, 1.783], [6.073, 2.61, 0.024], [8.991, 6.815, 1.204], [8.492, 1.73, 0.739], [4.865, 1.533, 7.821], [1.873, 5.964, 1.239]], "Si": [[7.19, 1.435, 9.747], [6.217, 9.19, 1.705], [2.193, 0.099, 0.345], [9.672, 8.955, 4.745], [4.949, 2.939, 8.714], [4.634, 4.424, 2.967], [5.344, 7.976, 6.238], [2.038, 2.624, 8.571], [1.796, 9.32, 2.659], [5.159, 6.433, 0.693], [9.693, 4.495, 7.654], [8.328, 7.394, 2.663], [2.563, 2.048, 5.688], [6.173, 0.918, 7.083]]}}, "structure_relaxed_by_dft": {"cubic_cell_side_angstrom": 9.858, "positions_angstrom": {"Al": [[4.537, 7.554, 3.409], [5.39, 3.475, 5.771], [2.456, 5.334, 9.258], [2.572, 8.732, 5.429], [7.4, 4.662, 3.365], [9.042, 2.695, 1.987], [4.039, 1.327, 3.199], [5.646, 5.702, 8.068], [9.819, 5.926, 4.854], [2.465, 2.472, 1.221], [3.191, 7.786, 8.337], [1.832, 3.652, 3.534], [0.297, 7.521, 7.447], [9.258, 2.914, 5.062], [2.227, 6.431, 2.947], [8.062, 5.41, 0.462], [7.417, 9.01, 8.475], [0.774, 7.252, 0.452], [7.172, 0.86, 4.17]], "N": [[2.886, 0.671, 1.953], [0.847, 8.568, 6.031], [5.536, 3.998, 7.546], [9.446, 7.444, 3.903], [6.256, 9.138, 7.077], [4.151, 6.317, 9.139], [1.493, 1.548, 9.743], [1.179, 8.829, 1.19], [3.705, 7.998, 6.595], [5.159, 7.83, 1.7], [1.536, 6.963, 8.674], [2.708, 8.134, 3.571], [3.481, 3.157, 2.786], [3.402, 3.294, 9.479], [5.864, 4.006, 4.045], [6.613, 9.714, 0.174], [1.333, 4.139, 8.289]], "O": [[8.682, 4.862, 8.841], [8.379, 2.145, 3.649], [1.434, 5.294, 4.036], [7.173, 6.326, 2.948], [0.698, 0.058, 3.692], [7.635, 8.855, 2.474], [8.844, 8.107, 8.423], [3.206, 0.779, 4.835], [2.147, 1.72, 7.174], [6.586, 6.201, 9.684], [3.888, 5.86, 3.456], [8.322, 9.761, 5.044], [5.513, 8.241, 4.627], [5.116, 5.015, 1.511], [6.272, 1.702, 5.609], [0.908, 3.083, 2.149], [8.827, 4.532, 4.414], [9.108, 3.251, 6.729], [5.754, 0.604, 2.896], [9.762, 5.864, 6.628], [6.075, 6.585, 6.674], [3.649, 3.24, 5.548], [3.241, 9.273, 9.226], [7.479, 1.202, 8.111], [1.218, 2.639, 4.87], [8.104, 4.196, 1.771], [6.04, 2.602, 0.041], [9.004, 6.793, 1.205], [8.482, 1.727, 0.722], [4.843, 1.54, 7.82], [1.893, 5.976, 1.262]], "Si": [[7.167, 1.441, 9.751], [6.209, 9.178, 1.691], [2.182, 0.087, 0.337], [9.688, 8.954, 4.744], [4.919, 2.942, 8.721], [4.64, 4.439, 2.972], [5.364, 7.974, 6.238], [2.011, 2.612, 8.559], [1.821, 9.329, 2.663], [5.155, 6.442, 0.678], [9.665, 4.471, 7.644], [8.328, 7.388, 2.652], [2.588, 2.07, 5.697], [6.152, 0.922, 7.094]]}}, "run_times": ["a learned potential's quench at 7 K/ps in LAMMPS, 4 melts to a run, 4 runs (399 to 401 atoms): 3,792 to 5,922 s each on 4 vCPUs (AMD EPYC, Intel Xeon).", "a learned potential's quench of 6 small cells in LAMMPS (83 atoms): 231 s on 4 vCPUs (Intel Xeon).", "r²SCAN relaxation, 6 runs (81 to 83 atoms): 14 to 33 s each on 16 vCPUs (AMD EPYC, Intel Xeon).", "r²SCAN single point, 6 runs (81 to 83 atoms): 6 to 9 s each on 16 vCPUs (AMD EPYC, Intel Xeon).", "HSE06 single point, 6 runs (81 to 83 atoms): 11 to 21 s each on 16 vCPUs (AMD EPYC, Intel Xeon)."]}